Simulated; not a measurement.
{"formula": "GaAl4P5", "space_group": "Imm2", "property": "quasiparticle band gap", "method": {"name": "G₀W₀ from r²SCAN, without phonons or spin–orbit coupling, but for the values that name the coupling", "program": "dft", "known_error": "In our tests on 44 semiconductors without heavy atoms, none an oxide, G₀W₀ from r²SCAN missed the measured band gap by 0.15 eV on average, and was more often too wide."}, "notes": ["For the gap with spin–orbit coupling, each band edge is moved as the coupling moves it in r²SCAN.", "The DFT code gives the quasiparticle levels, and our own scripts extrapolate them in plane waves and k-points and interpolate them onto a denser mesh of k-points.", "Coordinates of k are in the reciprocal axes of the conventional cell."], "caution": "Some of these results are doubtful; see the notes after them.", "values": {"band_gap_eV": 2.58, "gap_type": "indirect, but nearly direct", "valence_top_at": "Γ", "conduction_bottom_at": "zone-boundary point k = (0.5, 0.5, 0)", "least_direct_gap_eV": 2.62, "least_direct_gap_at": "zone-boundary point k = (0, 1, 0)", "numerical_error_eV": 0.07, "quasiparticle_weight_at_valence_top": 0.78, "quasiparticle_weight_at_conduction_bottom": 0.8, "gap_between_the_same_states_in_r²SCAN_eV": 1.91, "gap_between_the_same_states_with_bare_exchange_eV": 7.3, "band_gap_with_spin_orbit_eV": 2.56, "least_direct_gap_with_spin_orbit_eV": 2.62}, "structure": {"cell": {"a": 3.873, "b": 19.354, "c": 5.471}, "sites": [["Ga", "2a", 0, 0, 0], ["Al", "4d", 0, 0.1998, 0.0002], ["Al", "4d", 0, 0.4002, 0], ["P", "2b", 0, 0.5, 0.7497], ["P", "4d", 0, 0.0999, 0.7497], ["P", "4d", 0, 0.3, 0.7502]], "relaxed_in": "r²SCAN", "starting_structure": "a guess, made by putting other elements into another crystal's structure, and relaxing or resizing it with learned potentials"}, "ground_state": {"method": "r²SCAN", "program": "dft", "energy_above_hull_meV_per_atom": 2, "band_gap_eV": 1.91, "magnetic_order": "none"}, "notes_on_the_results": {"notes": ["Other k-points, in another valley or along a flat band, lie so near an edge in energy that whether the gap is direct is too close to tell. Taken at face value, the valence band is 0.02 eV lower at the zone-boundary point k = (0, 1, 0) than at Γ, and the conduction band is 0.01 eV higher at the zone-boundary point k = (0, 1, 0) than at the zone-boundary point k = (0.5, 0.5, 0).", "In r²SCAN the conduction-band bottom is at the zone-boundary point k = (0, 1, 0), where G₀W₀'s band is too near its own bottom to tell which is lower.", "On 40 k-points, with the screening and the empty bands cut off at 100 eV, G₀W₀'s gap is an unconverged 2.39 eV. Extrapolating the mesh, from 15 and 40 points, changes that by +0.01 eV. Extrapolating the basis, by runs with harder PAW files and cutoffs of up to 260 eV on a coarser mesh, and by a remainder that is fitted to higher cutoffs in small cells, changes it by +0.18 eV. An edge lies between the mesh's points, where the correction is interpolated. The numerical error is about ±0.07 eV, mostly from the basis.", "Spin–orbit coupling changes r²SCAN's gap by under 0.02 eV."]}, "run_times": {"this_property": ["G₀W₀@r²SCAN quasiparticle energies with their ground state, 5 runs (10 atoms): from 13 s (2×2×2 k-mesh, 491 bands, 100 eV screening cutoff) to 68 s (40 k-points, 491 bands, 100 eV screening cutoff) on 4 vCPUs (AMD EPYC), summing to 3.3 min.", "G₀W₀@r²SCAN quasiparticle energies with their ground state (10 atoms, 2×2×2 k-mesh, 1,997 bands, 260 eV screening cutoff): 59 s on 16 vCPUs (AMD EPYC).", "r²SCAN single point with band energies (10 atoms, 48 k-points, bands at 12 k-points): 10 s on 4 vCPUs (AMD EPYC).", "r²SCAN+SOC single point with band energies (10 atoms, 48 k-points, with a search for the band edges over many further k-points): 15 s on 16 vCPUs (AMD EPYC).", "Together these used 34 vCPU-minutes."]}}